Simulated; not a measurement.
{"formula": "SnIrS", "space_group": "P2_1/c", "property": "elastic stiffness", "method": {"name": "r²SCAN, from the stresses under strains of about 1% with the atoms relaxed, at 0 K", "program": "dft", "known_error": "In our tests of r²SCAN on semiconductors and insulators without moments, the bulk modulus was typically 6% from the measured one (167 crystals), and the shear modulus 4%, mostly too high (57)."}, "notes": ["The constants are the independent ones, in Voigt's notation, with x along a and y in the plane of a and b.", "The first three moduli are a polycrystal's, as Hill's means of Reuss's and Voigt's bounds, and they give the sound speeds and the Debye temperature. The hydrostatic bulk modulus is a single crystal's, in the limit of zero pressure. The minimum conductivity is Cahill's estimate of what vibrations alone would carry in the same solid fully disordered, at high temperature, and isn't the crystal's.", "An elastically stable crystal can still have unstable vibrations.", "The values leave out spin–orbit coupling."], "caution": "The crystal's structure or ground state is in some doubt; see the notes after the results.", "values": {"bulk_modulus_GPa": 129, "shear_modulus_GPa": 72.0, "young_modulus_GPa": 182, "poisson_ratio": 0.26, "elastically_stable": true, "elastic_constants_GPa": {"C11": 211, "C12": 79.3, "C13": 75.2, "C22": 273, "C23": 80.4, "C33": 227, "C44": 71.8, "C55": 58.1, "C66": 85.4, "C15": -1.8, "C25": -15.9, "C35": -26.5, "C46": -22.2}, "density_g_per_cm3": 9.98, "hydrostatic_bulk_modulus_GPa": 126, "bulk_modulus_bounds_GPa": [126, 131], "shear_modulus_bounds_GPa": [69.1, 74.8], "universal_anisotropy_index": 0.45, "bulk_over_shear_modulus": 1.79, "young_moduli_along_x_y_z_GPa": [174, 228, 181], "linear_compressibilities_along_x_y_z_per_TPa": [2.93, 2.07, 2.93], "longitudinal_sound_speed_km_per_s": 4.74, "transverse_sound_speed_km_per_s": 2.69, "mean_sound_speed_km_per_s": 2.99, "debye_temperature_K": 333, "minimum_lattice_thermal_conductivity_W_per_m_K": 0.79}, "structure": {"cell": {"a": 6.211, "b": 6.248, "c": 6.449, "beta": 114.25}, "sites": [["Sn", "4e", 0.1676, 0.1368, 0.3192], ["Ir", "4e", 0.2527, 0.5135, 0.2148], ["S", "4e", 0.3457, 0.6226, 0.6179]], "relaxed_in": "r²SCAN", "starting_structure": "a guess, made by putting other elements into a known structure and scaling its cell"}, "ground_state": {"method": "r²SCAN", "program": "dft", "energy_above_hull_meV_per_atom": 110, "magnetic_order": "none"}, "notes_on_the_results": {"notes": ["The remaining notes are on the crystal's structure and ground state.", "The crystal lies 110 meV per atom above another structure of this formula, one from our own calculations in space group P2_1/c too but with its atoms arranged differently.", "In r²SCAN, a gap as narrow as this crystal's is often half the real one, or less."]}, "run_times": {"this_property": ["r²SCAN relaxation in a fixed cell for the elastic constants, 8 runs (12 atoms, 11×11×11 k-mesh, 5 steps): 2.8 to 6.5 min each on 16 vCPUs (AMD EPYC), summing to 34 min."]}}